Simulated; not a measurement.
{"material": "Pnma LaYO₃(001) on R-3m CsICl₂(01-12)", "family": "junctions of semiconductors and insulators", "design": {"substrate": "CsICl2", "film": "LaYO3", "fit": 1}, "method": "One abrupt interface between two stoichiometric slabs in vacuum, at 0 K, with the film strained to the substrate. Indices are on the axes of each space group's standard setting. Each crystal was relaxed beforehand in r²SCAN+rVV10 in VASP. The learned potential PET-MAD ranked its faces and endings, and with D3 chose the arrangement, and but for magnetic metals and some other magnets set the film's thinning and inner displacements and each slab's far face, which DFT holds as they are. r²SCAN+rVV10 in our DFT code (PAW, 480 eV, dipole correction) relaxed up to 6 Å on each side of the interface, and the same atoms of each slab alone, for up to three pairs of endings. The values are those of the pair with the highest work of separation less the cost of its two cuts, which is the potential's less what the bare slabs gain in DFT. Band edges are those of the unstrained bulk crystals in HSE06, plus any spin–orbit shift from r²SCAN in VASP, lined up by the atoms' potentials in each slab's middle, and followed to the interface along any field there.", "check_against_measurements": {"summary": "The valence offsets were compared with published measurements on 103 pairs, whatever face was measured, and the conduction offsets on 40, many of them derived from measured gaps. They were 0.91 and 0.93 eV off (root mean square). Half of the valence offsets were within 0.38 eV, but 19 missed by over 1 eV, and the worst by 3.9 eV. Sorted afterwards, those with a face that is said to be made neutral by a partly filled plane, or with a warning of a field, did no better than predicting no change, and those with a gap of over 6 eV were about 1.2 eV off. The work and the dipole are unchecked. About a fifth of the library was added after this comparison: most of its magnets, ordered alloys and semimetals, every crystal of over 24 atoms, and those with Pr, Nd or a noble gas.", "properties": {"valence offset": {"bar": "missed, with a mean error in a change of 0.92 eV, against a bar of 0.35 and 1.76 for predicting no change", "least_change_taken_as_resolved": "0.95 eV"}, "conduction offset": {"bar": "missed, with a mean error in a change of 0.70 eV, against a bar of 0.35 and 1.42 for predicting no change", "least_change_taken_as_resolved": "0.95 eV"}}}, "warnings": ["Nothing tests how far the two crystals would react in time, or whether this interface could be grown. Other faces, endings or oxygen contents can give very different values."], "caution": "Some of these results are doubtful; see the notes after them.", "substrate": {"formula": "CsICl2", "space_group": "R-3m", "lattice_lengths_A": [6.236, 6.236, 12.248], "face": "(01-12)", "cells_in_the_ending": 1, "outer_planes_before_relaxing": "Cl, CsI at 1.7 Å", "on_the_relaxed_bare_face": "each element's outermost atom lies at a depth of 0.0 Å for Cl, 1.6 Å for I and 1.8 Å for Cs", "hse06_gap_eV": 3.21, "r2scan_rvv10_gap_without_spin_orbit_coupling_eV": 2.47, "spin_orbit_coupling_included": true, "bare_ionisation_energy_eV": 6.85, "bare_electron_affinity_eV": 3.64}, "film": {"formula": "LaYO3", "space_group": "Pnma", "lattice_lengths_A": [6.075, 8.487, 5.868], "face": "(001)", "cells_in_the_ending": 1, "outer_planes_before_relaxing": "O₂, O at 0.4 Å, La₂Y₂ at 1.1 Å, O at 1.9 Å", "on_the_relaxed_bare_face": "each element's outermost atom lies at a depth of 0.0 Å for O, 0.5 Å for La and 0.8 Å for Y", "note": "The lattice lengths are the unstrained crystal's, and the bare levels the strained film's.", "hse06_gap_eV": 6.36, "r2scan_rvv10_gap_without_spin_orbit_coupling_eV": 4.99, "spin_orbit_coupling_included": true, "bare_ionisation_energy_eV": 6.15, "bare_electron_affinity_eV": -0.21}, "fit": "2 cells of LaYO₃(001) on 3 of CsICl₂(01-12), with [100] along [2-1-10], in 101.8 Å² and 200 atoms; the film is strained by +2.7% and −3.8% in the plane and +0.5% along its normal", "values": {"valence_offset_eV": -0.14, "conduction_offset_eV": 3.01, "work_of_separation_J_per_m2": 0.28, "shortest_distance_across_A": 2.69, "interface_dipole_eV": -0.84, "alignment": "between types I and II, as the two valence edges are nearly level"}, "standard_errors": {}, "definitions": {"valence_offset_eV": "The film's valence edge less the substrate's.", "conduction_offset_eV": "The film's conduction edge less the substrate's.", "work_of_separation_J_per_m2": "The energy to part the interface into two relaxed slabs, with the film still strained.", "shortest_distance_across_A": "The shortest distance between an atom of the substrate and one of the film.", "interface_dipole_eV": "How far joining raises the film's levels against the substrate's, from where a common vacuum level puts them."}, "search": ["the learned potential PET-MAD, with D3's dispersion, relaxed 32 placings, and has a work of separation of 0.77 J/m² for this one", "CsICl₂ ends, before relaxing and in one cell of its face, in Cl, CsI at 1.7 Å", "LaYO₃ ends, before relaxing and in one cell of its face, in O₂, O at 0.4 Å, La₂Y₂ at 1.1 Å, O at 1.9 Å"], "other_endings": [], "bonding": "shortest distance across 2.69 Å (Y–Cl, the film's atom first); contacts within 1.17 times their covalent radii and 0.7 Å of both atoms' shortest: Y–Cl 2.9 per nm² at 2.69–2.89 Å, La–Cl 4.9 per nm² at 3.09–3.43 Å, Y–I 1.0 per nm² at 3.21 Å, O–Cs 2.0 per nm² at 3.24–3.48 Å, La–I 1.0 per nm² at 3.49 Å", "structure": {"cell_A": [[0.0, 6.236, 0.0], [-16.331, 0.0, 0.0], [0.0, 0.0, 53.76]], "symbols": "Cl Cs I Cl Cl Cs I Cl Cl Cs I Cl Cl Cs I Cl Cl Cs I Cl Cl Cs I Cl Cl Cs I Cl Cl Cs I Cl Cl Cs I Cl Cl Cs I Cl Cl Cs I Cl Cl Cs I Cl Cl Cs I Cl Cl Cs I Cl Cl Cs I Cl O O O La Y Y La O O O O O O La Y Y La O O O O O O La Y Y La O O O O O O La Y Y La O O O O O O La Y Y La O O O O O O La Y Y La O O O O O O La Y Y La O O O O O O La Y Y La O O O O O O La Y Y La O O O O O O La Y Y La O O O O O O La Y Y La O O O O O O La Y Y La O O O O O O La Y Y La O O O O O O La Y Y La O O O", "substrate_atoms": 60, "positions_from_the_learned_potential_A": [[-9.67, 3.11, 6.53], [-8.84, 0.01, 8.36], [-6.11, 3.12, 8.19], [-8.03, 3.12, 9.94], [-6.08, 0.01, 10.66], [-10.72, 3.12, 12.36], [-7.99, 0.0, 12.36], [-9.91, 0.0, 14.05], [-7.95, 3.12, 14.72], [-7.14, 0.0, 16.41], [-9.87, 3.12, 16.41], [-6.34, 3.12, 18.1], [-9.82, 0.0, 18.77], [-9.02, 3.12, 20.46], [-6.29, 0.0, 20.46], [-8.29, 6.22, 22.11], [-5.92, 3.06, 22.77], [-10.89, 0.04, 24.75], [-7.76, 2.92, 26.06], [-11.26, 2.98, 26.65], [-4.23, 3.11, 6.53], [-3.39, 0.01, 8.36], [-0.67, 3.12, 8.19], [-2.59, 3.12, 9.94], [-0.64, 0.01, 10.66], [-5.27, 3.12, 12.36], [-2.55, 0.0, 12.36], [-4.47, 0.0, 14.05], [-2.51, 3.12, 14.72], [-1.7, 0.0, 16.41], [-4.42, 3.12, 16.41], [-0.89, 3.12, 18.1], [-4.38, 0.0, 18.77], [-3.57, 3.12, 20.46], [-0.85, 0.0, 20.46], [-2.7, 0.02, 22.22], [-0.73, 3.26, 22.78], [-5.71, 6.11, 24.4], [-2.45, 3.05, 24.59], [-4.19, 2.62, 26.4], [-15.11, 3.11, 6.53], [-14.28, 0.01, 8.36], [-11.56, 3.12, 8.19], [-13.48, 3.12, 9.94], [-11.52, 0.01, 10.66], [-16.16, 3.12, 12.36], [-13.44, 0.0, 12.36], [-15.35, 0.0, 14.05], [-13.4, 3.12, 14.72], [-12.59, 0.0, 16.41], [-15.31, 3.12, 16.41], [-11.78, 3.12, 18.1], [-15.27, 0.0, 18.77], [-14.46, 3.12, 20.46], [-11.74, 0.0, 20.46], [-13.64, 0.0, 22.21], [-11.83, 3.16, 22.88], [-16.3, 0.01, 24.53], [-13.74, 3.09, 24.42], [-15.59, 2.95, 26.32], [-3.23, 4.12, 47.17], [-15.67, 4.12, 47.17], [-5.37, 1.37, 47.23], [-1.28, 5.18, 46.46], [-15.49, 2.07, 46.4], [-3.41, 2.08, 46.41], [-5.37, 5.33, 46.75], [-1.28, 1.39, 46.32], [-3.83, 6.22, 45.22], [-6.91, 6.23, 45.21], [-3.67, 2.78, 44.4], [-7.04, 2.78, 44.41], [-1.28, 4.44, 44.29], [-5.35, 1.35, 43.52], [-15.55, 4.84, 43.5], [-3.35, 4.84, 43.5], [-1.28, 2.05, 43.38], [-5.37, 5.21, 42.67], [-2.81, 0.55, 42.37], [-16.13, 0.5, 42.34], [-2.8, 3.66, 41.61], [-16.12, 3.63, 41.63], [-5.36, 2.12, 41.31], [-1.29, 5.16, 40.58], [-15.57, 1.71, 40.51], [-3.32, 1.71, 40.51], [-5.36, 4.5, 40.45], [-1.28, 1.31, 39.72], [-3.83, 5.99, 39.43], [-6.85, 6.04, 39.39], [-3.84, 2.88, 38.65], [-6.86, 2.92, 38.68], [-1.28, 4.43, 38.36], [-5.36, 1.38, 37.63], [-15.57, 4.83, 37.56], [-3.32, 4.83, 37.56], [-1.29, 2.04, 37.49], [-5.36, 5.23, 36.77], [-2.81, 0.55, 36.47], [-16.13, 0.5, 36.44], [-2.8, 3.66, 35.71], [-16.12, 3.63, 35.73], [-5.36, 2.12, 35.41], [-1.29, 5.16, 34.68], [-15.57, 1.71, 34.61], [-3.32, 1.71, 34.61], [-5.36, 4.5, 34.55], [-1.28, 1.31, 33.82], [-3.83, 5.99, 33.53], [-6.85, 6.04, 33.49], [-3.86, 2.99, 32.86], [-6.78, 3.04, 32.92], [-1.26, 4.47, 32.48], [-5.36, 1.4, 31.74], [-15.56, 4.84, 31.6], [-3.3, 4.83, 31.62], [-1.28, 2.12, 31.54], [-5.35, 5.16, 30.86], [-3.02, 0.7, 30.86], [-15.85, 0.72, 30.83], [-2.69, 3.5, 29.84], [-16.17, 3.58, 29.8], [-5.36, 2.06, 29.4], [-1.29, 4.81, 28.34], [-15.56, 1.43, 28.8], [-3.32, 1.39, 28.81], [-5.43, 4.44, 28.65], [-1.28, 0.93, 28.36], [-3.57, 5.6, 28.02], [-7.14, 5.72, 27.95], [-11.4, 4.12, 47.17], [-7.51, 4.12, 47.17], [-13.53, 1.37, 47.23], [-9.45, 5.18, 46.46], [-7.32, 2.07, 46.4], [-11.57, 2.08, 46.41], [-13.53, 5.33, 46.75], [-9.45, 1.39, 46.32], [-11.99, 6.22, 45.22], [-15.08, 6.23, 45.21], [-11.84, 2.78, 44.4], [-15.21, 2.78, 44.41], [-9.45, 4.44, 44.29], [-13.52, 1.35, 43.52], [-7.38, 4.84, 43.5], [-11.51, 4.84, 43.5], [-9.45, 2.05, 43.38], [-13.53, 5.21, 42.67], [-10.98, 0.55, 42.37], [-7.96, 0.5, 42.34], [-10.97, 3.66, 41.61], [-7.95, 3.63, 41.63], [-13.53, 2.12, 41.31], [-9.45, 5.16, 40.58], [-7.41, 1.71, 40.51], [-11.49, 1.71, 40.51], [-13.53, 4.5, 40.45], [-9.45, 1.31, 39.72], [-11.99, 5.99, 39.43], [-15.01, 6.04, 39.39], [-12.0, 2.88, 38.65], [-15.02, 2.92, 38.68], [-9.45, 4.43, 38.36], [-13.52, 1.38, 37.63], [-7.41, 4.83, 37.56], [-11.49, 4.83, 37.56], [-9.45, 2.04, 37.49], [-13.53, 5.23, 36.77], [-10.98, 0.55, 36.47], [-7.96, 0.5, 36.44], [-10.97, 3.66, 35.71], [-7.95, 3.63, 35.73], [-13.53, 2.12, 35.41], [-9.45, 5.16, 34.68], [-7.41, 1.71, 34.61], [-11.49, 1.71, 34.61], [-13.53, 4.5, 34.55], [-9.45, 1.31, 33.82], [-11.99, 5.99, 33.53], [-15.01, 6.04, 33.49], [-12.13, 3.04, 32.92], [-15.03, 3.0, 32.86], [-9.44, 4.45, 32.49], [-13.55, 1.42, 31.74], [-7.4, 4.85, 31.65], [-11.49, 4.84, 31.65], [-9.43, 2.07, 31.47], [-13.53, 5.18, 30.78], [-11.34, 0.78, 30.96], [-7.55, 0.77, 30.93], [-10.86, 3.57, 29.89], [-7.96, 3.57, 29.85], [-13.54, 2.12, 29.38], [-9.44, 4.78, 28.39], [-7.4, 1.44, 28.79], [-11.49, 1.45, 28.86], [-13.48, 4.49, 28.55], [-9.44, 0.84, 28.95], [-11.73, 5.77, 27.89], [-15.27, 5.72, 27.87]], "relaxed_positions_A": [[-9.67, 3.11, 6.53], [-8.84, 0.01, 8.36], [-6.11, 3.12, 8.19], [-8.03, 3.12, 9.94], [-6.08, 0.01, 10.66], [-10.72, 3.12, 12.36], [-7.99, 0.0, 12.36], [-9.91, 0.0, 14.05], [-7.95, 3.12, 14.72], [-7.14, 0.0, 16.41], [-9.87, 3.12, 16.41], [-6.34, 3.12, 18.1], [-9.82, 0.0, 18.77], [-9.02, 3.12, 20.46], [-6.29, 0.0, 20.46], [-8.27, 6.22, 22.12], [-6.06, 3.04, 22.75], [-10.94, 0.03, 24.74], [-7.84, 2.83, 25.91], [-11.27, 3.0, 26.62], [-4.23, 3.11, 6.53], [-3.39, 0.01, 8.36], [-0.67, 3.12, 8.19], [-2.59, 3.12, 9.94], [-0.64, 0.01, 10.66], [-5.27, 3.12, 12.36], [-2.55, 0.0, 12.36], [-4.47, 0.0, 14.05], [-2.51, 3.12, 14.72], [-1.7, 0.0, 16.41], [-4.42, 3.12, 16.41], [-0.89, 3.12, 18.1], [-4.38, 0.0, 18.77], [-3.57, 3.12, 20.46], [-0.85, 0.0, 20.46], [-2.72, 0.01, 22.2], [-0.73, 3.24, 22.78], [-5.68, 6.07, 24.45], [-2.5, 3.05, 24.55], [-4.27, 2.63, 26.36], [-15.11, 3.11, 6.53], [-14.28, 0.01, 8.36], [-11.56, 3.12, 8.19], [-13.48, 3.12, 9.94], [-11.52, 0.01, 10.66], [-16.16, 3.12, 12.36], [-13.44, 0.0, 12.36], [-15.35, 0.0, 14.05], [-13.4, 3.12, 14.72], [-12.59, 0.0, 16.41], [-15.31, 3.12, 16.41], [-11.78, 3.12, 18.1], [-15.27, 0.0, 18.77], [-14.46, 3.12, 20.46], [-11.74, 0.0, 20.46], [-13.64, 0.01, 22.19], [-11.79, 3.16, 22.88], [-16.29, 0.02, 24.55], [-13.73, 3.12, 24.39], [-15.62, 2.99, 26.3], [-3.22, 4.12, 47.14], [-15.66, 4.12, 47.14], [-5.35, 1.37, 47.2], [-1.27, 5.18, 46.43], [-15.48, 2.07, 46.38], [-3.39, 2.07, 46.38], [-5.36, 5.32, 46.73], [-1.27, 1.39, 46.29], [-3.81, 6.22, 45.19], [-6.9, 6.22, 45.19], [-3.66, 2.78, 44.38], [-7.03, 2.78, 44.38], [-1.27, 4.44, 44.26], [-5.34, 1.34, 43.49], [-15.54, 4.84, 43.47], [-3.34, 4.84, 43.47], [-1.27, 2.04, 43.36], [-5.36, 5.21, 42.64], [-2.8, 0.54, 42.35], [-16.11, 0.5, 42.31], [-2.79, 3.66, 41.58], [-16.1, 3.62, 41.6], [-5.35, 2.11, 41.28], [-1.28, 5.16, 40.55], [-15.56, 1.71, 40.48], [-3.31, 1.71, 40.49], [-5.35, 4.5, 40.42], [-1.27, 1.3, 39.69], [-3.82, 5.99, 39.4], [-6.84, 6.04, 39.36], [-3.82, 2.87, 38.63], [-6.85, 2.92, 38.65], [-1.27, 4.42, 38.33], [-5.35, 1.38, 37.6], [-15.56, 4.83, 37.53], [-3.31, 4.83, 37.53], [-1.28, 2.04, 37.47], [-5.35, 5.23, 36.74], [-2.8, 0.54, 36.45], [-16.11, 0.5, 36.41], [-2.79, 3.66, 35.68], [-16.1, 3.62, 35.7], [-5.35, 2.11, 35.38], [-1.28, 5.16, 34.65], [-15.56, 1.71, 34.58], [-3.31, 1.71, 34.59], [-5.35, 4.5, 34.52], [-1.27, 1.3, 33.79], [-3.82, 5.99, 33.5], [-6.84, 6.04, 33.46], [-3.83, 2.96, 32.79], [-6.8, 3.01, 32.83], [-1.25, 4.46, 32.4], [-5.33, 1.38, 31.72], [-15.56, 4.85, 31.58], [-3.29, 4.83, 31.6], [-1.27, 2.1, 31.54], [-5.34, 5.14, 30.81], [-3.0, 0.67, 30.77], [-15.87, 0.69, 30.75], [-2.7, 3.51, 29.77], [-16.17, 3.56, 29.75], [-5.35, 2.06, 29.35], [-1.27, 4.85, 28.31], [-15.57, 1.46, 28.75], [-3.31, 1.41, 28.76], [-5.4, 4.45, 28.62], [-1.27, 0.98, 28.26], [-3.55, 5.62, 27.94], [-7.14, 5.72, 27.9], [-11.39, 4.12, 47.14], [-7.49, 4.12, 47.14], [-13.52, 1.37, 47.2], [-9.44, 5.18, 46.43], [-7.31, 2.07, 46.38], [-11.56, 2.07, 46.38], [-13.52, 5.32, 46.73], [-9.44, 1.39, 46.29], [-11.98, 6.22, 45.19], [-15.07, 6.22, 45.19], [-11.82, 2.78, 44.38], [-15.2, 2.78, 44.38], [-9.44, 4.44, 44.26], [-13.51, 1.34, 43.49], [-7.37, 4.84, 43.47], [-11.5, 4.84, 43.47], [-9.43, 2.04, 43.36], [-13.52, 5.21, 42.64], [-10.97, 0.54, 42.35], [-7.95, 0.5, 42.31], [-10.96, 3.66, 41.58], [-7.94, 3.62, 41.6], [-13.52, 2.11, 41.28], [-9.44, 5.16, 40.55], [-7.39, 1.71, 40.48], [-11.48, 1.71, 40.49], [-13.51, 4.5, 40.42], [-9.44, 1.3, 39.69], [-11.98, 5.99, 39.4], [-15.0, 6.04, 39.36], [-11.99, 2.87, 38.63], [-15.01, 2.92, 38.65], [-9.44, 4.42, 38.33], [-13.51, 1.38, 37.6], [-7.39, 4.83, 37.53], [-11.48, 4.83, 37.53], [-9.44, 2.04, 37.47], [-13.52, 5.23, 36.74], [-10.97, 0.54, 36.45], [-7.95, 0.5, 36.41], [-10.96, 3.66, 35.68], [-7.94, 3.62, 35.7], [-13.52, 2.11, 35.38], [-9.44, 5.16, 34.65], [-7.39, 1.71, 34.58], [-11.48, 1.71, 34.59], [-13.51, 4.5, 34.52], [-9.44, 1.3, 33.79], [-11.98, 5.99, 33.5], [-15.0, 6.04, 33.46], [-12.1, 3.01, 32.83], [-15.03, 2.98, 32.79], [-9.43, 4.44, 32.4], [-13.55, 1.4, 31.72], [-7.39, 4.83, 31.62], [-11.49, 4.84, 31.61], [-9.42, 2.07, 31.49], [-13.52, 5.17, 30.74], [-11.32, 0.76, 30.92], [-7.55, 0.75, 30.87], [-10.86, 3.56, 29.83], [-7.94, 3.55, 29.77], [-13.53, 2.12, 29.33], [-9.43, 4.78, 28.34], [-7.39, 1.44, 28.77], [-11.48, 1.48, 28.83], [-13.47, 4.5, 28.52], [-9.43, 0.84, 28.94], [-11.71, 5.8, 27.85], [-15.29, 5.73, 27.85]], "largest_force_eV_per_A": 0.065}, "notes_on_the_results": {"warnings": ["The joined cell has next to no gap in r²SCAN, so the offsets depend on how the states there are filled.", "The joined cell has rearranged, moving an atom of I in CsICl₂ by 1.5 Å, and another search could end elsewhere.", "The crystals have begun to react or mix, and the values include that. These atoms have lost at least half of their shortest bonds to their own crystal, and are bonded to the other: 1 I of CsICl₂ (from Cl to Y) and 1 Cl of CsICl₂ (from I to Y)."]}, "run_times": ["structure search with the learned potential PET-MAD and D3 (200 atoms): 471 s on 16 vCPUs (AMD EPYC).", "r²SCAN+rVV10 potentials and edges of a bulk crystal in our DFT code, 2 runs (4 to 20 atoms): 6 to 8 s each on 16 vCPUs (AMD EPYC, Intel Xeon).", "HSE06 band edges of a bulk crystal in our DFT code (4 atoms): 6 s on 16 vCPUs (AMD EPYC).", "HSE06 band edges of a bulk crystal in our DFT code (20 atoms): 29 s on 60 vCPUs (AMD EPYC).", "r²SCAN+rVV10 relaxation of a slab in our DFT code, 4 runs (60 to 200 atoms): 158 to 4,424 s each on 16 vCPUs (Intel Xeon).", "r²SCAN+rVV10 single point of a slab in our DFT code, 3 runs (60 to 200 atoms): 119 to 568 s each on 16 vCPUs (Intel Xeon)."]}